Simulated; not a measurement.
{"series": "Adsorption of compounds of Al on α-quartz SiO₂(0001) with 9.7 F per nm²", "what_changes": "the ligands", "about": "These values are gathered from the members' own records, and the series may have further members that aren't given here. A pair of members is compared in the methods that have both. The methods disagree on it if two put it in opposite orders, each by more than any stated margin, and it's otherwise too close to tell if one is within that margin. Signs are counted likewise. A percentage is null where the mean size is within the margin. Agreement between methods doesn't show that they're right.", "quantities": [{"quantity": "adsorption energy, in eV", "methods_and_checks": ["Plane-wave PAW DFT, with one adsorbate in a periodic slab's cell. A learned potential proposed the poses, r²SCAN+rVV10 relaxed the best, and the other functionals took its lowest structure, which they relaxed again on metals and left as it was elsewhere, so another form may be lower in them. Each value is for the lowest structure found in which the adsorbate stays whole, counted from the clean slab and the free adsorbate, and is negative for binding. A member that reacted in every start, or in effect in its lowest structure, is missing. Reactions weren't searched for and no barrier was calculated, so a member with no remark on a lower product may be only metastable too. Members can also differ in their cell, as each one's coverage shows, and unlike surfaces in their slab's thickness and in how fully they're ended."], "members": [{"member": "AlCl3", "note": "0.7 per nm²; Al bonded to the surface's F at 1.96 Å; counted from the monomer, though its vapour can be largely dimers; its class is unchecked against measurements", "r²SCAN+rVV10": -0.69, "rev-vdW-DF2": -0.51, "RPBE-D3": -0.44, "HSE06-D3": -0.69, "ωB97M-V": -0.68}, {"member": "AlMe2Cl", "note": "0.7 per nm²; Al bonded to the surface's F at 2.11 Å; counted from the monomer, though its vapour can be largely dimers; the search also met a lower product of a reaction, at -1.32 eV in r²SCAN+rVV10; its class is unchecked against measurements", "r²SCAN+rVV10": -0.56, "rev-vdW-DF2": -0.42, "RPBE-D3": -0.36, "HSE06-D3": -0.55, "ωB97M-V": -0.55}, {"member": "AlMe3", "note": "0.7 per nm²; Al partly bonded to the surface's F at 2.19 Å; counted from the monomer, though its vapour can be largely dimers; the search also met a lower product of a reaction, at -1.39 eV in r²SCAN+rVV10; its class is unchecked against measurements", "r²SCAN+rVV10": -0.46, "rev-vdW-DF2": -0.36, "RPBE-D3": -0.33, "HSE06-D3": -0.46, "ωB97M-V": -0.45}], "agreement": {"margin": 0.05, "all methods": {"on_each_member's_sign": {"agree": 3, "disagree": 0}, "on_each_pair's_order": {"agree": 2, "disagree": 0, "too_close_to_tell": 1}}, "rev-vdW-DF2 against r²SCAN+rVV10": {"on_each_member's_sign": {"agree": 3, "disagree": 0}, "on_each_pair's_order": {"agree": 3, "disagree": 0}, "mean_difference": 0.14, "mean_absolute_difference_as_percent_of_the_mean_size": 24.6, "mean_absolute_difference_in_changes_between_members_as_percent_of_their_mean_size": 34.8}, "RPBE-D3 against r²SCAN+rVV10": {"on_each_member's_sign": {"agree": 3, "disagree": 0}, "on_each_pair's_order": {"agree": 2, "disagree": 0, "too_close_to_tell": 1}, "mean_difference": 0.193, "mean_absolute_difference_as_percent_of_the_mean_size": 33.9, "mean_absolute_difference_in_changes_between_members_as_percent_of_their_mean_size": 52.2}, "HSE06-D3 against r²SCAN+rVV10": {"on_each_member's_sign": {"agree": 3, "disagree": 0}, "on_each_pair's_order": {"agree": 3, "disagree": 0}, "mean_difference": 0.00333, "mean_absolute_difference_as_percent_of_the_mean_size": 0.6, "mean_absolute_difference_in_changes_between_members_as_percent_of_their_mean_size": 4.3}, "ωB97M-V against r²SCAN+rVV10": {"on_each_member's_sign": {"agree": 3, "disagree": 0}, "on_each_pair's_order": {"agree": 3, "disagree": 0}, "mean_difference": 0.01, "mean_absolute_difference_as_percent_of_the_mean_size": 1.8, "mean_absolute_difference_in_changes_between_members_as_percent_of_their_mean_size": 0.0}}}]}